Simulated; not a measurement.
{"material": "P-6m2 InSe(0001) on P4₂/nmc HfO₂(101)", "family": "junctions of semiconductors and insulators", "design": {"substrate": "HfO2 P4_2/nmc", "film": "InSe P-6m2", "fit": 1}, "method": "One abrupt interface between two stoichiometric slabs in vacuum, at 0 K, with the film strained to the substrate. Indices are on the axes of each space group's standard setting. Each crystal was relaxed beforehand in r²SCAN+rVV10 in VASP. The learned potential PET-MAD ranked its faces and endings, and with D3 chose the arrangement, and but for magnetic metals and some other magnets set the film's thinning and inner displacements and each slab's far face, which DFT holds as they are. r²SCAN+rVV10 in our DFT code (PAW, 480 eV, dipole correction) relaxed up to 6 Å on each side of the interface, and the same atoms of each slab alone, for up to three pairs of endings. The values are those of the pair with the highest work of separation less the cost of its two cuts, which is the potential's less what the bare slabs gain in DFT. Band edges are those of the unstrained bulk crystals in HSE06, plus any spin–orbit shift from r²SCAN in VASP, lined up by the atoms' potentials in each slab's middle, and followed to the interface along any field there.", "check_against_measurements": {"summary": "The valence offsets were compared with published measurements on 103 pairs, whatever face was measured, and the conduction offsets on 40, many of them derived from measured gaps. They were 0.91 and 0.93 eV off (root mean square). Half of the valence offsets were within 0.38 eV, but 19 missed by over 1 eV, and the worst by 3.9 eV. Sorted afterwards, those with a face that is said to be made neutral by a partly filled plane, or with a warning of a field, did no better than predicting no change, and those with a gap of over 6 eV were about 1.2 eV off. The work and the dipole are unchecked. About a fifth of the library was added after this comparison: most of its magnets, ordered alloys and semimetals, every crystal of over 24 atoms, and those with Pr, Nd or a noble gas.", "properties": {"valence offset": {"bar": "missed, with a mean error in a change of 0.92 eV, against a bar of 0.35 and 1.76 for predicting no change", "least_change_taken_as_resolved": "0.95 eV"}, "conduction offset": {"bar": "missed, with a mean error in a change of 0.70 eV, against a bar of 0.35 and 1.42 for predicting no change", "least_change_taken_as_resolved": "0.95 eV"}}}, "warnings": ["Nothing tests how far the two crystals would react in time, or whether this interface could be grown. Other faces, endings or oxygen contents can give very different values."], "substrate": {"formula": "HfO2", "space_group": "P4_2/nmc", "lattice_lengths_A": [3.564, 3.564, 5.152], "face": "(101)", "cells_in_the_ending": 1, "outer_planes_before_relaxing": "O₂, Hf₂ at 0.9 Å, O₂ at 1.6 Å, O₂ at 3.1 Å", "on_the_relaxed_bare_face": "each element's outermost atom lies at a depth of 0.0 Å for O and 0.8 Å for Hf", "hse06_gap_eV": 6.3, "r2scan_rvv10_gap_without_spin_orbit_coupling_eV": 5.16, "spin_orbit_coupling_included": true, "bare_ionisation_energy_eV": 8.32, "bare_electron_affinity_eV": 2.02}, "film": {"formula": "InSe", "space_group": "P-6m2", "lattice_lengths_A": [4.026, 4.026, 16.891], "face": "(0001)", "cells_in_the_ending": 1, "outer_planes_before_relaxing": "Se, In at 1.3 Å", "on_the_relaxed_bare_face": "each element's outermost atom lies at a depth of 0.0 Å for Se and 1.2 Å for In", "note": "The lattice lengths are the unstrained crystal's, and the bare levels the strained film's.", "hse06_gap_eV": 1.1, "r2scan_rvv10_gap_without_spin_orbit_coupling_eV": 0.79, "spin_orbit_coupling_included": true, "bare_ionisation_energy_eV": 5.71, "bare_electron_affinity_eV": 4.61}, "fit": "3 cells of InSe(0001) on 2 of HfO₂(101), with [1-100] along [010], in 44.7 Å² and 132 atoms; the film is strained by +3.7% and +2.2% in the plane and −2.0% along its normal", "values": {"valence_offset_eV": 2.45, "conduction_offset_eV": -2.75, "work_of_separation_J_per_m2": 0.29, "shortest_distance_across_A": 3.11, "interface_dipole_eV": -0.16, "alignment": "straddling (type I), with the lower conduction edge in InSe and the higher valence edge in InSe"}, "standard_errors": {}, "definitions": {"valence_offset_eV": "The film's valence edge less the substrate's.", "conduction_offset_eV": "The film's conduction edge less the substrate's.", "work_of_separation_J_per_m2": "The energy to part the interface into two relaxed slabs, with the film still strained.", "shortest_distance_across_A": "The shortest distance between an atom of the substrate and one of the film.", "interface_dipole_eV": "How far joining raises the film's levels against the substrate's, from where a common vacuum level puts them."}, "search": ["the learned potential PET-MAD, with D3's dispersion, relaxed 32 placings, and has a work of separation of 0.30 J/m² for this one", "HfO₂ ends, before relaxing and in one cell of its face, in O₂, Hf₂ at 0.9 Å, O₂ at 1.6 Å, O₂ at 3.1 Å", "InSe ends, before relaxing and in one cell of its face, in Se, In at 1.3 Å"], "other_endings": [], "bonding": "shortest distance across 3.11 Å (Se–O, the film's atom first); contacts within 1.17 times their covalent radii and 0.7 Å of both atoms' shortest: none", "structure": {"cell_A": [[-7.128, 0.0, 0.0], [-3.564, -6.265, 0.0], [0.0, 0.0, 67.2]], "symbols": "O O Hf Hf O O O O Hf Hf O O O O Hf Hf O O O O Hf Hf O O O O Hf Hf O O O O Hf Hf O O O O Hf Hf O O O O Hf Hf O O O O Hf Hf O O O O Hf Hf O O O O Hf Hf O O O O Hf Hf O O O O Hf Hf O O O O Hf Hf O O Se In In Se Se In In Se Se In In Se Se In In Se Se In In Se Se In In Se Se In In Se Se In In Se Se In In Se Se In In Se Se In In Se Se In In Se", "substrate_atoms": 84, "positions_from_the_learned_potential_A": [[-5.36, -0.58, 7.59], [-7.13, -4.03, 7.79], [-7.12, -1.74, 8.52], [-5.35, -4.96, 8.42], [-5.34, -2.62, 9.1], [-7.13, -6.15, 9.35], [-5.35, -4.76, 10.49], [-7.13, -2.0, 10.75], [-7.13, -5.99, 11.39], [-5.35, -2.88, 11.35], [-5.35, -0.59, 11.97], [-7.13, -4.12, 12.24], [-5.35, -2.7, 13.43], [-7.13, -6.24, 13.72], [-7.13, -3.96, 14.31], [-5.35, -0.83, 14.31], [-5.35, -4.82, 14.9], [-7.13, -2.1, 15.18], [-5.35, -0.67, 16.36], [-7.13, -4.22, 16.65], [-7.13, -1.94, 17.24], [-5.35, -5.07, 17.24], [-5.35, -2.79, 17.83], [-7.13, -0.07, 18.11], [-5.35, -4.91, 19.29], [-7.13, -2.19, 19.58], [-7.13, -6.17, 20.17], [-5.35, -3.04, 20.17], [-5.35, -0.76, 20.76], [-7.13, -4.31, 21.04], [-5.35, -2.9, 22.23], [-7.13, -0.18, 22.53], [-7.15, -4.14, 23.13], [-5.36, -1.04, 23.13], [-5.37, -5.04, 23.69], [-6.96, -2.31, 24.07], [-5.15, -0.77, 25.17], [-7.13, -4.49, 25.47], [-7.12, -2.1, 26.08], [-5.4, -5.44, 26.03], [-5.37, -2.83, 26.78], [-7.09, -0.15, 26.83], [-1.8, -0.58, 7.59], [-3.56, -4.03, 7.79], [-3.55, -1.74, 8.52], [-8.92, -4.96, 8.42], [-1.78, -2.62, 9.1], [-3.57, -6.15, 9.35], [-8.91, -4.76, 10.49], [-3.56, -2.0, 10.75], [-3.56, -5.99, 11.39], [-1.78, -2.88, 11.35], [-1.78, -0.59, 11.97], [-3.56, -4.12, 12.24], [-1.78, -2.7, 13.43], [-3.56, -6.24, 13.72], [-3.56, -3.96, 14.31], [-1.78, -0.83, 14.31], [-8.91, -4.82, 14.9], [-3.56, -2.1, 15.18], [-1.78, -0.67, 16.36], [-3.56, -4.22, 16.65], [-3.56, -1.94, 17.24], [-8.91, -5.07, 17.24], [-1.78, -2.79, 17.83], [-3.56, -0.07, 18.11], [-8.91, -4.91, 19.29], [-3.56, -2.19, 19.58], [-3.56, -6.17, 20.17], [-1.78, -3.04, 20.17], [-1.78, -0.76, 20.76], [-3.56, -4.31, 21.04], [-1.71, -2.87, 22.24], [-3.61, -0.12, 22.51], [-3.64, -4.13, 23.11], [-1.84, -1.0, 23.04], [-8.98, -4.93, 23.78], [-3.55, -2.25, 23.93], [-1.72, -0.93, 25.07], [-3.69, -4.3, 25.41], [-3.6, -2.06, 26.03], [-9.07, -5.15, 25.93], [-1.78, -3.07, 26.64], [-3.18, -0.36, 27.06], [-3.78, -2.14, 59.61], [-2.61, -0.05, 58.41], [-2.61, -0.04, 55.61], [-3.79, -2.13, 54.41], [-1.4, -2.14, 51.33], [-3.79, -2.14, 50.13], [-3.79, -2.13, 47.34], [-1.4, -2.13, 46.14], [-3.79, -2.14, 43.05], [-2.61, -0.05, 41.85], [-2.61, -0.04, 39.06], [-3.79, -2.13, 37.86], [-1.4, -2.14, 34.77], [-3.79, -2.14, 33.56], [-3.79, -2.12, 30.73], [-1.35, -2.12, 29.62], [-0.22, -0.05, 59.61], [-2.61, -4.22, 58.41], [-2.61, -4.22, 55.61], [-0.22, -0.04, 54.41], [-4.96, -0.05, 51.33], [-0.22, -0.05, 50.13], [-0.22, -0.04, 47.34], [-4.96, -0.04, 46.14], [-0.22, -0.05, 43.05], [-2.61, -4.23, 41.85], [-2.61, -4.22, 39.06], [-0.22, -0.04, 37.86], [-4.96, -0.05, 34.77], [-0.22, -0.05, 33.59], [-0.2, -0.04, 30.81], [-4.99, -0.02, 29.58], [-7.35, -4.22, 59.61], [-6.17, -2.14, 58.41], [-6.17, -2.13, 55.61], [-7.35, -4.22, 54.41], [-4.96, -4.22, 51.33], [-7.35, -4.23, 50.13], [-7.35, -4.22, 47.34], [-4.96, -4.22, 46.14], [-7.35, -4.23, 43.05], [-6.17, -2.14, 41.85], [-6.17, -2.13, 39.06], [-7.35, -4.22, 37.86], [-4.96, -4.22, 34.77], [-7.35, -4.23, 33.58], [-7.34, -4.23, 30.78], [-4.95, -4.26, 29.58]], "relaxed_positions_A": [[-5.36, -0.58, 7.59], [-7.13, -4.03, 7.79], [-7.12, -1.74, 8.52], [-5.35, -4.96, 8.42], [-5.34, -2.62, 9.1], [-7.13, -6.15, 9.35], [-5.35, -4.76, 10.49], [-7.13, -2.0, 10.75], [-7.13, -5.99, 11.39], [-5.35, -2.88, 11.35], [-5.35, -0.59, 11.97], [-7.13, -4.12, 12.24], [-5.35, -2.7, 13.43], [-7.13, -6.24, 13.72], [-7.13, -3.96, 14.31], [-5.35, -0.83, 14.31], [-5.35, -4.82, 14.9], [-7.13, -2.1, 15.18], [-5.35, -0.67, 16.36], [-7.13, -4.22, 16.65], [-7.13, -1.94, 17.24], [-5.35, -5.07, 17.24], [-5.35, -2.79, 17.83], [-7.13, -0.07, 18.11], [-5.35, -4.91, 19.29], [-7.13, -2.19, 19.58], [-7.13, -6.17, 20.17], [-5.35, -3.04, 20.17], [-5.35, -0.76, 20.76], [-7.13, -4.31, 21.04], [-5.34, -2.89, 22.23], [-7.13, -0.18, 22.51], [-7.15, -4.14, 23.14], [-5.36, -1.03, 23.12], [-5.37, -5.04, 23.67], [-7.0, -2.29, 24.04], [-5.2, -0.8, 25.17], [-7.14, -4.49, 25.41], [-7.11, -2.07, 26.07], [-5.41, -5.39, 26.04], [-5.37, -2.9, 26.73], [-7.09, -0.15, 26.84], [-1.8, -0.58, 7.59], [-3.56, -4.03, 7.79], [-3.55, -1.74, 8.52], [-8.92, -4.96, 8.42], [-1.78, -2.62, 9.1], [-3.57, -6.15, 9.35], [-8.91, -4.76, 10.49], [-3.56, -2.0, 10.75], [-3.56, -5.99, 11.39], [-1.78, -2.88, 11.35], [-1.78, -0.59, 11.97], [-3.56, -4.12, 12.24], [-1.78, -2.7, 13.43], [-3.56, -6.24, 13.72], [-3.56, -3.96, 14.31], [-1.78, -0.83, 14.31], [-8.91, -4.82, 14.9], [-3.56, -2.1, 15.18], [-1.78, -0.67, 16.36], [-3.56, -4.22, 16.65], [-3.56, -1.94, 17.24], [-8.91, -5.07, 17.24], [-1.78, -2.79, 17.83], [-3.56, -0.07, 18.11], [-8.91, -4.91, 19.29], [-3.56, -2.19, 19.58], [-3.56, -6.17, 20.17], [-1.78, -3.04, 20.17], [-1.78, -0.76, 20.76], [-3.56, -4.31, 21.04], [-1.73, -2.88, 22.24], [-3.6, -0.13, 22.51], [-3.63, -4.12, 23.11], [-1.82, -1.0, 23.05], [-8.97, -4.96, 23.76], [-3.55, -2.25, 23.94], [-1.73, -0.9, 25.08], [-3.67, -4.32, 25.38], [-3.59, -2.06, 26.03], [-9.06, -5.16, 25.92], [-1.78, -3.06, 26.61], [-3.22, -0.32, 27.03], [-3.77, -2.14, 59.61], [-2.59, -0.05, 58.41], [-2.6, -0.05, 55.61], [-3.77, -2.14, 54.41], [-1.39, -2.14, 51.33], [-3.77, -2.14, 50.12], [-3.77, -2.14, 47.33], [-1.39, -2.14, 46.13], [-3.77, -2.14, 43.05], [-2.6, -0.05, 41.85], [-2.6, -0.05, 39.06], [-3.77, -2.14, 37.85], [-1.39, -2.14, 34.77], [-3.78, -2.14, 33.56], [-3.78, -2.13, 30.75], [-1.35, -2.13, 29.62], [-0.21, -0.05, 59.61], [-2.59, -4.23, 58.41], [-2.6, -4.23, 55.61], [-0.21, -0.05, 54.41], [-4.95, -0.05, 51.33], [-0.21, -0.05, 50.12], [-0.21, -0.05, 47.33], [-4.95, -0.05, 46.13], [-0.21, -0.05, 43.05], [-2.6, -4.23, 41.85], [-2.6, -4.23, 39.06], [-0.21, -0.05, 37.85], [-4.95, -0.05, 34.77], [-0.21, -0.05, 33.59], [-0.2, -0.04, 30.81], [-4.98, -0.02, 29.58], [-7.33, -4.23, 59.61], [-6.16, -2.14, 58.41], [-6.16, -2.14, 55.61], [-7.34, -4.23, 54.41], [-4.95, -4.23, 51.33], [-7.34, -4.23, 50.12], [-7.34, -4.22, 47.33], [-4.95, -4.22, 46.13], [-7.34, -4.23, 43.05], [-6.16, -2.14, 41.85], [-6.16, -2.14, 39.06], [-7.34, -4.23, 37.85], [-4.95, -4.23, 34.77], [-7.33, -4.23, 33.59], [-7.33, -4.24, 30.8], [-4.95, -4.27, 29.58]], "largest_force_eV_per_A": 0.044}, "run_times": ["structure search with the learned potential PET-MAD and D3 (132 atoms): 323 s on 16 vCPUs (AMD EPYC).", "r²SCAN+rVV10 potentials and edges of a bulk crystal in our DFT code, 2 runs (6 to 8 atoms): 4 to 7 s each on 16 vCPUs (AMD EPYC).", "HSE06 band edges of a bulk crystal in our DFT code, 2 runs (6 to 8 atoms): 7 to 10 s each on 16 vCPUs (AMD EPYC).", "r²SCAN+rVV10 relaxation of a slab in our DFT code, 3 runs (48 to 132 atoms): 59 to 1,233 s each on 16 vCPUs (AMD EPYC).", "r²SCAN+rVV10 single point of a slab in our DFT code, 3 runs (48 to 132 atoms): 61 to 314 s each on 16 vCPUs (AMD EPYC)."]}